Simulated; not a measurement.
{"property": "how strain changes a point defect's energies", "host": "monoclinic HfO2", "formula": "HfO2", "defect": "an interstitial Ir", "symbol": "Ir_i", "method": "Plane-wave PAW DFT, in a supercell of 144 sites with one k-point away from Γ, Gaussian smearing of 0.01 eV and no symmetry, at 0 K and without vibrations, dispersion or spin–orbit coupling. Each charge starts from its own lowest site, structure and spin, which a search of many sites, rebonded shapes and random moves had found in r²SCAN and HSE06, without strain. HSE06 relaxed the atoms to 0.005 eV/Å without strain, and to 0.01 at each strain of the series. DD-r²SCAN and r²SCAN each moved the atoms again, without strain. Each method has its own lattice and elastic constants, and its cutoff's middle is 510 eV in HSE06, 570 eV in DD-r²SCAN and 570 eV in r²SCAN. DD-r²SCAN is a dielectric-dependent global hybrid on r²SCAN, whose 22.0% of exact exchange is the inverse of r²SCAN's optical permittivity. Each relaxed cell was searched for lower electronic states, with an open shell's net spin held. A strained one starts from the unstrained structure and magnetic order, so another form may come lower under strain. Dipoles come from the stress less the perfect supercell's, averaged over the defect's own symmetry. Charged formation energies have Kumagai and Oba's correction, with r²SCAN's static permittivity and its slope in the strain. Their dipoles take the band edge's own slope, in place of the program's estimated offset.", "known_error": "Against measurements, and as a share of their mean size, HSE06 missed the volumes of 12 dopants in Si, Ge, GaAs and diamond by 20% on average, the pressure shifts of 16 levels in Si, Ge, GaAs and InP by 19%, and the traceless dipoles of 6 defects in Si and diamond by 26%, with every clear sign right. Most of those levels' shifts are largely the band's own. No other host was checked, and so no oxide or nitride.", "definitions": "Strain and stress are positive in tension. The conventional cell's a lies along x and its b in the plane of x and y, and tensors are listed as xx, yy, zz, yz, xz and xy. The elastic dipole is minus the formation energy's slope in the strain, with the atoms' chemical potentials fixed. The relaxation volume is that energy's slope in the pressure, where 1 Å³ is 6.24 meV/GPa. It's the crystal's change of volume at a fixed number of sites. An atom's listed neighbours are only its nearest, and may leave out bonds that are over about a tenth longer. A charged defect's values depend on where its electrons go, and have the Fermi level tied to the valence band's top unless they name the conduction band. Where a strain splits either edge, dipoles and slopes take its mean, while the series takes the highest valence state and the lowest conduction one. Under biaxial strain the crystal is a film on the named plane with a free face, and under uniaxial stress a bar along the named direction with free sides, both by linear elasticity. The values hold only for the printed form and its copies under the host's symmetry. Any form on an unlike site or along an unlike bond wasn't strained, though it can lie close in energy and have slopes of the other sign.", "notes": ["By the search it can also take the charge +3, +4 and +5, at which it wasn't strained.", "All the methods share a supercell and k-point that needn't have the host's symmetry. Where an unpaired electron has nearly equal orbitals to choose from, that can pick one or turn the dipole."], "host_crystal": {"space_group": "P2_1/c", "a_b_c_Å": {"HSE06": [5.127, 5.174, 5.302], "DD-r²SCAN": [5.102, 5.164, 5.274], "r²SCAN": [5.113, 5.182, 5.295]}, "β_in_HSE06_degrees": 99.6, "volume_per_atom_Å3": {"HSE06": 11.56, "DD-r²SCAN": 11.42, "r²SCAN": 11.53}, "bulk_modulus_GPa": {"HSE06": 209, "DD-r²SCAN": 202, "r²SCAN": 195}, "elastic_constants_in_HSE06_GPa": {"C11": 358, "C12": 180, "C13": 107, "C15": 45, "C22": 421, "C23": 174, "C25": -9, "C33": 305, "C35": 2, "C44": 97, "C46": -11, "C55": 101, "C66": 141}, "band_gap_eV": {"HSE06": 5.72, "DD-r²SCAN": 6.59, "r²SCAN": 4.59}, "gap_under_pressure_meV_per_GPa": {"HSE06": 0.4, "DD-r²SCAN": 7.8, "r²SCAN": 5.4}, "dipole_to_add_per_unit_charge_for_the_conduction_band_in_HSE06_eV": [0.9, 1.7, -2.1, 0.0, -2.7, 0.0]}, "states": [{"charge": 2, "net_spin_μB": 1, "structure_in_HSE06": {"point_group_within_0.04_Å": "-1", "in_words": "One Ir lies between the sites, with 4 O at 2.01 to 2.03 Å and 2 Hf at 2.59 Å. The host's other largest moves are Hf by 0.32 Å and Hf by 0.32 Å. The largest moments, in μB, are 0.75 on Ir.", "nearest_atoms_Å": ["Ir 0.00 0.00 0.00", "O 0.06 0.90 -1.81", "O -0.06 -0.90 1.81", "O 0.53 -1.74 -0.87", "O -0.53 1.74 0.87", "Hf 1.93 -0.22 -1.71", "Hf -1.93 0.22 1.71"]}, "Bader_charges_and_volumes_in_HSE06": "Ir +0.89 e and 14.3 Å³; the perfect host's Hf +2.77 e and 9.8 Å³; the perfect host's O -1.39 e and 12.5 Å³", "elastic_dipole_eV": {"HSE06": [9.7, 17.0, 13.3, 1.2, -5.9, -2.5], "DD-r²SCAN": [9.0, 17.7, 12.1, 1.0, -6.0, -2.6], "r²SCAN": [9.6, 17.0, 12.3, 1.1, -5.8, -2.2]}, "relaxation_volume_Å3": {"HSE06": 10.3, "DD-r²SCAN": 10.0, "r²SCAN": 10.6}, "relaxation_volume_with_the_Fermi_level_at_the_conduction_band_Å3": {"HSE06": 10.4, "DD-r²SCAN": 12.5, "r²SCAN": 12.3}, "slopes_of_the_formation_energy": {"meV_per_%_of_biaxial_strain": {"(0 0 1)": {"HSE06": -165, "DD-r²SCAN": -169, "r²SCAN": -167}}, "meV_per_%_of_strain_under_uniaxial_stress": {"[1 0 0]": {"HSE06": -43, "DD-r²SCAN": -41, "r²SCAN": -48}}}}, {"charge": 1, "net_spin_μB": 0, "structure_in_HSE06": {"point_group_within_0.1_Å": "-1", "in_words": "One Ir lies between the sites, with 4 O at 2.04 Å and 2 Hf at 2.54 Å.", "nearest_atoms_Å": ["Ir 0.00 0.00 0.00", "O -0.07 -0.92 1.82", "O 0.07 0.92 -1.82", "O -0.55 1.76 0.88", "O 0.55 -1.76 -0.88", "Hf -1.92 0.18 1.66", "Hf 1.92 -0.18 -1.66"]}, "Bader_charges_and_volumes_in_HSE06": "Ir +0.44 e and 15.6 Å³", "elastic_dipole_eV": {"HSE06": [19.1, 12.8, 9.3, 0.4, -5.8, 2.1], "DD-r²SCAN": [19.4, 13.4, 9.3, 0.1, -5.9, 2.4], "r²SCAN": [19.5, 12.9, 9.5, 0.1, -5.6, 2.4]}, "relaxation_volume_Å3": {"HSE06": 11.3, "DD-r²SCAN": 12.1, "r²SCAN": 12.5}, "relaxation_volume_with_the_Fermi_level_at_the_conduction_band_Å3": {"HSE06": 11.3, "DD-r²SCAN": 13.3, "r²SCAN": 13.4}, "slopes_of_the_formation_energy": {"meV_per_%_of_biaxial_strain": {"(0 0 1)": {"HSE06": -253, "DD-r²SCAN": -257, "r²SCAN": -251}}, "meV_per_%_of_strain_under_uniaxial_stress": {"[1 0 0]": {"HSE06": -158, "DD-r²SCAN": -163, "r²SCAN": -164}}}}, {"charge": -1, "net_spin_μB": 0, "structure_in_HSE06": {"point_group_within_0.1_Å": "1", "in_words": "One Ir lies between the sites, with 2 O at 1.99 to 2.08 Å, 1 O at 2.25 Å and 5 Hf at 2.60 to 2.79 Å. The host's other largest moves are O by 0.40 Å, O by 0.39 Å and O by 0.36 Å.", "nearest_atoms_Å": ["Ir 0.00 0.00 0.00", "O -0.89 -1.38 1.12", "O 1.54 1.02 -0.94", "O -1.42 1.74 0.11", "Hf 0.95 -0.54 -2.40", "Hf -2.50 -0.05 0.73", "Hf 0.59 -2.60 0.16", "Hf 0.51 2.64 0.34", "Hf 2.70 -0.09 0.73", "O -0.07 -2.23 -1.86"]}, "Bader_charges_and_volumes_in_HSE06": "Ir -0.35 e and 17.0 Å³", "elastic_dipole_eV": {"HSE06": [16.1, 18.3, 10.4, 5.7, 1.4, -3.6], "DD-r²SCAN": [17.1, 18.5, 12.4, 5.8, 1.2, -3.8], "r²SCAN": [17.0, 18.1, 12.0, 5.5, 1.4, -3.5]}, "relaxation_volume_Å3": {"HSE06": 10.3, "DD-r²SCAN": 11.4, "r²SCAN": 11.6}, "relaxation_volume_with_the_Fermi_level_at_the_conduction_band_Å3": {"HSE06": 10.2, "DD-r²SCAN": 10.2, "r²SCAN": 10.8}, "slopes_of_the_formation_energy": {"meV_per_%_of_biaxial_strain": {"(0 0 1)": {"HSE06": -243, "DD-r²SCAN": -234, "r²SCAN": -232}}, "meV_per_%_of_strain_under_uniaxial_stress": {"[1 0 0]": {"HSE06": -70, "DD-r²SCAN": -82, "r²SCAN": -81}}}}], "levels": [{"transition": "(+2/+1)", "above_the_valence_band_eV": {"HSE06": 2.3, "DD-r²SCAN": 2.84, "r²SCAN": 1.62}, "growth_of_its_distance_from_the_valence_band_meV_per_GPa": {"HSE06": 6, "DD-r²SCAN": 13, "r²SCAN": 12}, "growth_of_its_distance_from_the_conduction_band_meV_per_GPa": {"HSE06": -6, "DD-r²SCAN": -5, "r²SCAN": -7}}, {"transition": "(+1/-1)", "above_the_valence_band_eV": {"HSE06": 4.28, "DD-r²SCAN": 4.78, "r²SCAN": 3.4}, "growth_of_its_distance_from_the_valence_band_meV_per_GPa": {"HSE06": -3, "DD-r²SCAN": -2, "r²SCAN": -3}, "growth_of_its_distance_from_the_conduction_band_meV_per_GPa": {"HSE06": 3, "DD-r²SCAN": 10, "r²SCAN": 8}}], "agreement_of_the_methods": "Each of the defect's volumes and slopes has 3 methods. Of the 15 that aren't close to zero, they agree on every sign, and their range is a median 11% of the largest size. They agree on the order of the charges' volumes.", "series_in_HSE06": {"hydrostatic_pressure": {"volume_change_%": [-1.5, 0.0, 1.5], "pressure_GPa": [3.05, 0.0, -3.16], "band_gap_eV": [5.732, 5.718, 5.723], "charge_+2": {"change_in_formation_energy_meV": [188, 0, -212], "the_same_at_the_conduction_band_meV": [215, 0, -203], "mean_distance_from_Ir_to_its_4_nearest_O_Å": [2.016, 2.018, 2.02]}, "charge_+1": {"change_in_formation_energy_meV": [220, 0, -222], "the_same_at_the_conduction_band_meV": [234, 0, -217], "mean_distance_from_Ir_to_its_4_nearest_O_Å": [2.038, 2.041, 2.044]}, "charge_-1": {"change_in_formation_energy_meV": [214, 0, -192], "mean_distance_from_Ir_to_its_2_nearest_O_Å": [2.028, 2.034, 2.039]}, "(+2/+1)_above_the_valence_band_eV": [2.334, 2.301, 2.292], "(+1/-1)_above_the_valence_band_eV": [4.279, 4.282, 4.298]}, "biaxial_strain_on_(0 0 1)": {"strain_%": [-2.0, -1.0, 0.0, 1.0, 2.0], "stress_GPa": [-8.91, -4.41, 0.0, 4.24, 8.28], "volume_change_per_unit_strain": 1.08, "band_gap_eV": [5.882, 5.782, 5.718, 5.67, 5.63], "rise_of_the_valence_top_beyond_its_mean_slope_meV": [-37, -8, 0, -7, -28], "charge_+2": {"change_in_formation_energy_meV": [304, 158, 0, -169, -352], "the_same_at_the_conduction_band_meV": [631, 285, 0, -265, -528], "mean_distance_from_Ir_to_its_4_nearest_O_Å": [2.022, 2.02, 2.018, 2.016, 2.012]}, "charge_+1": {"change_in_formation_energy_meV": [532, 259, 0, -248, -487], "the_same_at_the_conduction_band_meV": [696, 322, 0, -296, -575], "mean_distance_from_Ir_to_its_4_nearest_O_Å": [2.04, 2.04, 2.041, 2.041, 2.042]}, "charge_-1": {"change_in_formation_energy_meV": [552, 256, 0, -233, -452], "mean_distance_from_Ir_to_its_2_nearest_O_Å": [2.023, 2.028, 2.034, 2.04, 2.047]}, "(+2/+1)_above_the_valence_band_eV": [2.53, 2.402, 2.301, 2.222, 2.166], "(+1/-1)_above_the_valence_band_eV": [4.292, 4.281, 4.282, 4.29, 4.3]}, "uniaxial_stress_along_[1 0 0]": {"strain_%": [-1.0, 0.0, 1.0], "stress_GPa": [-2.48, 0.0, 2.59], "volume_change_per_unit_strain": 0.49, "band_gap_eV": [5.737, 5.718, 5.7], "charge_+2": {"change_in_formation_energy_meV": [40, 0, -46], "the_same_at_the_conduction_band_meV": [78, 0, -83], "mean_distance_from_Ir_to_its_4_nearest_O_Å": [2.021, 2.018, 2.015]}, "charge_+1": {"change_in_formation_energy_meV": [158, 0, -157], "the_same_at_the_conduction_band_meV": [176, 0, -175], "mean_distance_from_Ir_to_its_4_nearest_O_Å": [2.042, 2.041, 2.039]}, "charge_-1": {"change_in_formation_energy_meV": [73, 0, -68], "mean_distance_from_Ir_to_its_2_nearest_O_Å": [2.029, 2.034, 2.039]}, "(+2/+1)_above_the_valence_band_eV": [2.418, 2.301, 2.19], "(+1/-1)_above_the_valence_band_eV": [4.24, 4.282, 4.327]}}, "run_times": ["HSE06 relaxation and search for lower states of the perfect supercell, in the DFT code (144 atoms): 42 s on one H200.", "HSE06 relaxation and search for lower states, in the DFT code, 3 runs (145 atoms): 43 to 57 s each on one H200.", "HSE06 relaxations and searches for lower states under strain of the perfect supercell, in the DFT code, 2 runs (144 atoms): 76 to 92 s each on one H200.", "HSE06 relaxations and searches for lower states under strain of the perfect supercell, in the DFT code (144 atoms): 138 s on one H100.", "HSE06 relaxations and searches for lower states under strain, in the DFT code, 3 runs (145 atoms): 288 to 401 s each on one H200.", "DD-r²SCAN relaxation and search for lower states of the perfect supercell, in the DFT code (144 atoms): 56 s on one H200.", "DD-r²SCAN relaxation and search for lower states, in the DFT code, 3 runs (145 atoms): 57 to 87 s each on one H200.", "r²SCAN relaxation and search for lower states of the perfect supercell, in the DFT code (144 atoms): 178 s on 16 vCPUs (AMD EPYC).", "r²SCAN relaxation and search for lower states, in the DFT code, 3 runs (145 atoms): 213 to 376 s each on 16 vCPUs (AMD EPYC, Intel Xeon)."]}